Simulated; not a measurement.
{"series": "Local modes of P_N–H_i in wurtzite GaN, by charge", "what_changes": "the charge", "about": "These values are gathered from the members' own records, and the series may have further members that aren't given here. A pair of members is compared in the methods that have both. The methods disagree on it if two put it in opposite orders, each by more than any stated margin, and it's otherwise too close to tell if one is within that margin. Signs are counted likewise. A percentage is null where the mean size is within the margin. Agreement between methods doesn't show that they're right.", "quantities": [{"quantity": "the harmonic wavenumber of the highest local vibrational mode of the defect's light atoms and their neighbours, in cm⁻¹", "methods_and_checks": ["Plane-wave PAW DFT in VASP, by finite displacements, in cells of 64 to 224 sites. Each method relaxes the defect itself, on one fixed lattice. A mode counts as local only outside the host's phonon bands, so a defect with none may still vibrate faster than one whose mode lies in a gap between them. Another method's value is for the mode that is highest in r²SCAN, though it may not be that method's own highest. It's r²SCAN's value times their ratio, which may be from a smaller cell or fewer k-points. A small v is a vacancy. For modes of H, r²SCAN passed a check against 43 measured lines, mostly stretches, in Si, Ge, III–V and II–VI compounds and oxides. Taking the anharmonic fundamental where one is given, it was 3.3% off on average and 12% at worst, and its changes between defects in one host were 15% off, with the right sign in all 61 that were over 3%. Ten of those stretches have only a harmonic value, which was 5% too high on average. With the same anharmonic shifts, HSE06 was about 4% off (mostly too high), PBEsol 6% (mostly too low) and RPBE 3%."], "members": [{"member": "-1", "note": "In r²SCAN it lies 144% above the host's phonon bands. The light atom with the largest share is H (98%), which is nearest to Ga at 1.64 Å and Ga at 1.89 Å.", "r²SCAN": 1810.0, "HSE06": 1801.0, "PBEsol": 1728.0, "RPBE": 1735.0}, {"member": "+1", "note": "In r²SCAN it lies 345% above the host's phonon bands. The light atom with the largest share is H (94%), which is nearest to N at 1.02 Å and Ga at 1.88 Å. Its form may be metastable in r²SCAN.", "r²SCAN": 3300.0, "HSE06": 3390.0, "PBEsol": 3156.0, "RPBE": 3208.0}], "agreement": {"margin": 10.0, "all methods": {"on_each_member's_sign": {"agree": 2, "disagree": 0}, "on_each_pair's_order": {"agree": 1, "disagree": 0}}, "HSE06 against r²SCAN": {"on_each_member's_sign": {"agree": 2, "disagree": 0}, "on_each_pair's_order": {"agree": 1, "disagree": 0}, "mean_difference": 40.5, "mean_absolute_difference_as_percent_of_the_mean_size": 1.9, "mean_absolute_difference_in_changes_between_members_as_percent_of_their_mean_size": 6.6}, "PBEsol against r²SCAN": {"on_each_member's_sign": {"agree": 2, "disagree": 0}, "on_each_pair's_order": {"agree": 1, "disagree": 0}, "mean_difference": -113.0, "mean_absolute_difference_as_percent_of_the_mean_size": 4.4, "mean_absolute_difference_in_changes_between_members_as_percent_of_their_mean_size": 4.2}, "RPBE against r²SCAN": {"on_each_member's_sign": {"agree": 2, "disagree": 0}, "on_each_pair's_order": {"agree": 1, "disagree": 0}, "mean_difference": -83.5, "mean_absolute_difference_as_percent_of_the_mean_size": 3.3, "mean_absolute_difference_in_changes_between_members_as_percent_of_their_mean_size": 1.1}}}]}